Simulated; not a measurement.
{"formula": "CaTa2O3(PO4)2", "space_group": "C2/c", "property": "Bader charges", "method": {"name": "r²SCAN, with Bader's analysis of the density", "program": "our DFT code", "known_error": "In our tests on over 100 crystals, our DFT code's and VASP's mean charges of an element differed by 0.01 e in the median, and by about 0.3 e at most, in perchlorates, where our DFT code's match a calculation with all the electrons."}, "notes": ["Sites are numbered by element in the order of the structure's list, and are given only where an element's atoms differ by 0.05 e or more.", "A Bader charge is not an oxidation state: in a salt it's usually smaller, and in an alloy it also counts how the atoms share the space.", "Our own script averages the atoms' charges, and gives any maximum of the density on a bond between two like atoms of a non-metal or metalloid to those atoms.", "The values leave out spin–orbit coupling.", "The remaining notes are on the crystal's structure and ground state.", "In a wide-gap oxide of Ti, V, Nb, Ta, Mo or W, the gap in r²SCAN is typically 0 to 15% below the measured edge of absorption, by our tests."], "values": {"mean_charges_e": {"Ca": 1.67, "Ta": 3.12, "P": 3.91, "O": -1.43}, "charges_of_unlike_sites_e": {"O1": -1.25, "O2": -1.57, "O3": -1.17, "O4": -1.53, "O5": -1.5, "O6": -1.47}, "mean_basin_volumes_Å3": {"Ca": 11.7, "Ta": 9.0, "P": 2.8, "O": 15.6}}, "structure": {"cell": {"a": 14.969, "b": 10.793, "c": 5.225, "beta": 93.75}, "sites": [["Ca", "4e", 0, 0.1057, 0.25], ["Ta", "8f", 0.1245, 0.3795, 0.2329], ["P", "8f", 0.1482, 0.1671, 0.7431], ["O", "4e", 0, 0.3319, 0.25], ["O", "8f", 0.0841, 0.0689, 0.6352], ["O", "8f", 0.1117, 0.4756, 0.9268], ["O", "8f", 0.1199, 0.2154, 0.0045], ["O", "8f", 0.1502, 0.2743, 0.5491], ["O", "8f", 0.244, 0.1149, 0.7868]], "relaxed_in": "r²SCAN", "starting_structure": "a guess, made by putting other elements into another crystal's structure, and relaxing or resizing it with learned potentials"}, "ground_state": {"method": "r²SCAN", "program": "our DFT code", "energy_above_hull_meV_per_atom": 0, "magnetic_order": "none"}, "run_times": {"this_property": ["Our DFT code, r²SCAN single point with Bader charges (32 atoms, 96 k-points): 30 s on 16 vCPUs (AMD EPYC)."]}}